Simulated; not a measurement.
{"property": "ideal tensile strength", "host": "Cu", "host_structure": "fcc", "load": "tension along [1 1 0]", "guest": "Rh on 1 of 16 Cu sites", "cell": "Cu15Rh", "series": ["The ideal strength of fcc Cu in tension along [1 1 0], with a guest on 1 of 16 Cu sites", "The ideal strength of fcc Cu in tension along [1 1 0], by its share of Rh on Cu sites"], "definition": "The crystal is stretched along [1 1 0], which is z, with its atoms and the other five stresses relaxed. The x axis is along [0 0 1]. The guests form an ordered, neutral superlattice, whether or not so much would dissolve. Its planes of guests can set the peak, so a random solution's strength may be quite different. The ideal strength is the first peak of the true stress against the engineering strain, along a path that keeps the cell's periodicity and the symmetry that the load leaves. It is an upper bound for a crystal with no defects, and real ones usually fail far below it.", "method": "r²SCAN, PBEsol and RPBE each relaxed the crystal and followed its own path, in VASP 6.6.1 (a patched build), in a cell of 16 atoms with 729 k-points and Methfessel–Paxton smearing of 0.5 eV. All values are from plane waves to 600 eV and the PAW datasets Cu_GW and Rh_sv_GW. Stresses were corrected for the basis's Pulay stress. An optimiser of ours relaxed whatever the load's symmetry leaves free, until what was left should change the stress by about 1% or 0.02 GPa, though a point, even the peak, can be some 6% high where the crystal is about to give way. The highest point was then nudged, within that symmetry, and relaxed again more tightly. A fall of under 2% or 0.12 GPa isn't counted as a peak. The peak is the highest calculated point, so its strain can be off by half a step, and its stress can be about 2% low. The runs had no spin, and at the highest stress a start from parallel moments found no lower state. With no load, the cell was also relaxed from a shake, which found nothing over 0.015 eV lower. The pure host's path, on its own usual k-mesh, was tested near its highest stress, and further back if it was unstable there. The test took the phonons by finite displacements (Phonopy), at the 32 wavevectors of a supercell of 32 atoms with 288 k-points, and long waves in every direction from the elastic constants under that stress. It misses instabilities at other wavevectors, and any that has healed by that strain. Wavevectors are in the conventional cell's reciprocal vectors. There is no spin–orbit coupling, zero-point motion or temperature.", "known_errors": "Values of this sort haven't been checked against measurements. In a sample of cases, a finer k-mesh with less smearing moved most peaks by under 1%, but several metals' by up to 7%. Where a curve pauses, the mesh can also decide whether that pause counts as the first peak, and so change the value severalfold. Single points in a second code, our DFT code, on the same structures gave most peak stresses within 2%, and all over 1 GPa within 6%. A metal's first slope is less certain than its peak. In tests of a metal with a guest, the finer mesh moved changes from the pure host of under 20% by up to 2 percentage points, so a smaller change means little.", "peak_stress_GPa": {"r2SCAN": 5.73, "PBEsol": 5.96, "RPBE": 4.71}, "strain_at_the_peak_percent": {"r2SCAN": 7.5, "PBEsol": 7.5, "RPBE": 7.5}, "how_the_path_ends": {"r2SCAN, PBEsol and RPBE": "The stress passes through a smooth peak."}, "earlier_instability": "Whether a distortion that the path forbids sets in earlier wasn't tested. In r²SCAN, in the pure host, no tested phonon or long wave is clearly unstable at a strain of 6.2%, where the stress is 98% of its highest.", "pure_host_peak_stress_on_the_same_k_points_GPa": {"r2SCAN": 5.43, "PBEsol": 5.67, "RPBE": 4.43}, "agreement_on_the_change": "The methods agree on the sign. They span 1.2 percentage points, or 21% of their mean size.", "unstrained_crystal": {"space_group": "Im-3m (229)", "conventional_cell_to_which_the_indices_refer_as_a_mean_over_the_supercell": {"r2SCAN": {"a_ang": 3.592}, "PBEsol": {"a_ang": 3.581}, "RPBE": {"a_ang": 3.687}}, "volume_that_the_guest_adds_good_to_about_1_r2SCAN_ang3": 2.9, "structure_r2SCAN": {"cell_ang": [[3.592, 0.0, 5.08], [3.592, -5.08, 0.0], [3.592, 5.08, 0.0]], "atoms_ang": ["Cu 1.813 1.282 1.282", "Cu 3.592 2.540 2.540", "Cu 5.371 3.798 3.798", "Cu 1.813 -1.282 1.282", "Cu 3.592 0.000 2.516", "Cu 5.405 1.282 3.798", "Cu 3.592 2.516 0.000", "Cu 3.592 -2.540 2.540", "Cu 5.405 -1.282 3.798", "Cu 3.592 0.000 0.000", "Cu 5.371 1.282 1.282", "Cu 5.371 -3.798 3.798", "Cu 3.592 -2.516 0.000", "Cu 5.371 -1.282 1.282", "Cu 7.184 0.000 2.563", "Rh 0.000 0.000 0.000"]}}, "path_r2SCAN": {"columns": ["strain_percent", "stress_GPa", "energy_meV_per_atom", "volume_change_percent", "strain_along_x_percent", "strain_along_y_percent", "the_Cu–Cu_bond_that_stretches_most_ang"], "rows": ["0.0 | -0.01 | 0.0 | 0.0 | 0.0 | 0.0 | 2.516", "1.0 | 1.52 | 0.6 | 0.3 | -0.8 | 0.1 | 2.547", "2.5 | 3.32 | 3.2 | 0.7 | -2.1 | 0.4 | 2.594", "5.0 | 5.17 | 10.9 | 1.3 | -4.4 | 0.9 | 2.674", "6.2 | 5.59 | 15.6 | 1.4 | -5.7 | 1.3 | 2.714", "7.5 | 5.73 | 20.4 | 1.5 | -7.1 | 1.7 | 2.754", "8.8 | 5.52 | 25.2 | 1.6 | -8.6 | 2.2 | 2.794", "10.0 | 4.95 | 29.6 | 1.5 | -10.2 | 2.8 | 2.835"]}, "path_PBEsol_strain_percent_and_stress_GPa": "0.0 0.05; 1.0 1.58; 2.5 3.44; 5.0 5.37; 6.2 5.81; 7.5 5.96; 8.8 5.82; 10.0 5.16", "path_RPBE_strain_percent_and_stress_GPa": "0.0 -0.02; 1.0 1.19; 2.5 2.7; 5.0 4.21; 6.2 4.59; 7.5 4.71; 8.8 4.67; 10.0 4.26", "at_the_highest_stress_r2SCAN": {"space_group": "Fmmm (69)", "stresses_xx_yy_zz_yz_xz_xy_GPa_tension_positive": [0.0, 0.01, 5.73, 0.0, 0.0, 0.0], "bonds_in_the_cell_with_their_lengths_unstrained_and_here_ang": ["2 Cu–Cu: 2.52 to 2.75", "4 Cu–Cu: 2.56 to 2.77", "4 Cu–Cu: 2.54 to 2.73", "4 Cu–Cu: 2.52 to 2.69", "2 Cu–Rh: 2.56 to 2.71", "2 Cu–Cu: 2.52 to 2.58", "4 Cu–Cu: 2.56 to 2.61", "8 more sets", "8 Cu–Cu: 2.52 to 2.49", "8 Cu–Cu: 2.56 to 2.52", "8 Cu–Cu: 2.52 to 2.47"], "structure": {"cell_ang": [[3.337, 0.0, 5.461], [3.337, -5.164, 0.0], [3.337, 5.164, 0.0]], "atoms_ang": ["Cu 1.700 1.305 1.385", "Cu 3.337 2.582 2.730", "Cu 4.975 3.860 4.075", "Cu 1.700 -1.305 1.385", "Cu 3.337 0.000 2.754", "Cu 5.037 1.305 4.075", "Cu 3.337 2.578 0.000", "Cu 3.337 -2.582 2.730", "Cu 5.037 -1.305 4.075", "Cu 3.337 0.000 0.000", "Cu 4.975 1.305 1.385", "Cu 4.975 -3.860 4.075", "Cu 3.337 -2.578 0.000", "Cu 4.975 -1.305 1.385", "Cu 6.675 0.000 2.706", "Rh 0.000 0.000 0.000"]}}, "run_times": ["r²SCAN relaxation of the crystal, in VASP, 2 runs (1 atoms): 19 to 227 s each on 16 vCPUs (AMD EPYC).", "r²SCAN relaxations of the crystal with its guest, in VASP (16 atoms): 1,881 s on 32 vCPUs (AMD EPYC).", "r²SCAN relaxations along the path, in VASP, 5 runs (16 atoms): 1,256 to 1,843 s each on 32 vCPUs (AMD EPYC).", "r²SCAN relaxations along the path, in VASP, 3 runs (1 atoms): 494 to 1,448 s each on 16 vCPUs (AMD EPYC).", "r²SCAN phonons and stiffness of the unstrained crystal, in VASP (32 atoms): 7,975 s on 32 vCPUs (AMD EPYC).", "r²SCAN phonons and stiffness of the strained crystal, in VASP (32 atoms): 3,327 s on 32 vCPUs (AMD EPYC).", "r²SCAN single point at the peak, and a trial of moments, in VASP (16 atoms): 1,388 s on 32 vCPUs (Intel Xeon).", "PBEsol relaxation of the crystal, in VASP (16 atoms): 360 s on 32 vCPUs (Intel Xeon).", "PBEsol relaxations along the path, in VASP, 3 runs (16 atoms): 1,111 to 1,516 s each on 32 vCPUs (AMD EPYC).", "PBEsol relaxation of the crystal, in VASP (1 atoms): 31 s on 16 vCPUs (AMD EPYC).", "PBEsol relaxations along the path, in VASP (1 atoms): 369 s on 16 vCPUs (AMD EPYC).", "RPBE relaxation of the crystal, in VASP (16 atoms): 405 s on 32 vCPUs (AMD EPYC).", "RPBE relaxations along the path, in VASP, 4 runs (16 atoms): 1,171 to 1,688 s each on 32 vCPUs (AMD EPYC, Intel Xeon).", "RPBE relaxation of the crystal, in VASP (1 atoms): 19 s on 16 vCPUs (AMD EPYC).", "RPBE relaxations along the path, in VASP (1 atoms): 271 s on 16 vCPUs (AMD EPYC)."]}